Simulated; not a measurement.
{"property": "nucleation of a metal on a surface: a small cluster, flat against heaped", "metal": "Cu", "atoms": 6, "substrate": "bare θ-TaN(0001), ending in Ta", "series": ["Cu clusters on bare θ-TaN(0001), ending in Ta, by the number of atoms", "Clusters of 6 atoms on bare θ-TaN(0001), ending in Ta, by the metal", "Clusters of 6 Cu atoms, by the substrate"], "slab": "The slab was cut from the bulk crystal, with 7 atomic layers, and Ta outermost on both sides. The lowest 3 are held at the bulk's places. Its cell has 84 atoms. θ-TaN has the structure of WC, and isn't the usual hexagonal phase, ε. Barrier films are mostly cubic or amorphous.", "method": "Plane-wave PAW DFT, with a dipole correction, a 3×3 k-mesh and 0.15 eV of Gaussian smearing, from which the energies are extrapolated to none. PBEsol (cutoff 510 eV) chose the structures. r²SCAN+rVV10 (510 eV) and RPBE (510 eV) relaxed those again wherever they give a value, with no wider search. All are on r²SCAN+rVV10's lattice. In the DFT code each final energy had a search for lower electronic states with collinear spins, which doesn't try every magnetic order. There is no spin–orbit, zero-point or thermal term, and no vibrations were calculated. The free atom is in each method's lowest state, which needn't be the real atom's.", "search": "The learned potentials PET-MAD-S v1.6.0 and PET-OMat-S v1.0.0 (with D3) and a third one relaxed 490 random, grown and altered starts, and any that split or came within 4.3 Å of its periodic image was dropped. PBEsol at 450 eV on a 2×2 k-mesh shifted off Γ began to relax 24 of their low structures, and went on with 6, of which 3 had the full settings. A potential also chose some of the relaxations' steps, but every structure here ends on DFT's own forces (at most 0.06 eV/Å, or 0.08 in the other relaxed methods).", "definitions": "A cluster is heaped if an atom sits on top of others, or stands over 1.2 Å above one and clearly further from the slab, so an upright one counts. Any other is called flat, and can be tilted, puckered or even three-dimensional. Either may be a saddle. One under which a bond of the slab has parted counts apart, as reacted. Reactions, alloying and defects weren't searched for. But for their difference, the energies are of the lower of flat and heaped, and a positive binding is a gain.", "known_errors": "This method missed our own marks against measurements. In r²SCAN+rVV10, dimers' binding on metals had a median error of 47% (0.09 eV; always guessing the measured median gives 34%), too strong in 6 of 14, with the right sign in 10 of 11 changes over 0.1 eV. Lone atoms' binding, nearly all on metals, had a median error of 26% (0.53 eV; always guessing the measured median gives 15%), too strong in 21 of 26, with the right sign in 48 of 62 changes over 0.1 eV. Whether the flat cluster of six is the lower gave the observed wetting in 50 of 59 pairs, and wrongly said 'wets' in 9 and 'does not wet' in 0, while guessing that metals alone are wetted gets 50. No nitride, silica or passivated face was among these. A search of twice the effort from another seed, on 25 random pairs of this sort, ended over 0.1 eV lower for 8 of 129 structures and as much higher for 1 (by at most 1.2 eV, or 11% of that one's binding against free atoms). It found 6 forms that the first hadn't, and missed 3. With a denser mesh (and a metal one layer thicker) or a wider sheet, the binding per atom of 12 clusters of four against free atoms moved by at most 0.09 eV (2%). Heaped less flat moved by at most 0.11 eV (10% of its mean size), but for one case whose new search missed the lowest heap, by 2.0 eV.", "doubts": ["Some of these results are doubtful; see the notes after them."], "energies_eV": {"heaped less flat, for the whole cluster (positive if flat is lower)": {"PBEsol": 1.35, "r²SCAN+rVV10": 1.47, "RPBE": 1.12}, "binding per atom, against lone adatoms": {"PBEsol": 0.24, "r²SCAN+rVV10": 0.21, "RPBE": 0.12}, "binding of the last atom, against a lone adatom": {"PBEsol": 0.32, "r²SCAN+rVV10": 0.32, "RPBE": 0.17}, "energy per atom over the bulk metal": {"PBEsol": -0.25, "r²SCAN+rVV10": -0.25, "RPBE": -0.38}, "binding per atom, against free atoms": {"PBEsol": 4.33, "r²SCAN+rVV10": 4.39, "RPBE": 3.42}, "binding against two clusters, of 4 and 2 atoms": {"PBEsol": 0.52, "r²SCAN+rVV10": 0.58, "RPBE": 0.3}, "binding against two clusters, of 3 and 3 atoms": {"PBEsol": 0.49, "r²SCAN+rVV10": 0.57, "RPBE": 0.29}}, "agreement_on_the_sign": {"heaped less flat, for the whole cluster (positive if flat is lower)": "all 3 methods agree", "binding per atom, against lone adatoms": "all 3 methods agree"}, "structures_in_PBEsol": {"surface_cell_ang": [[10.15, 0.0], [-5.07, 8.79]], "flat": {"shape": "planar", "raised_atoms": 0, "distances_between_neighbours_ang": [2.58, 2.58, 2.58, 2.72, 2.72, 2.72, 2.72, 2.72, 2.72], "each_atom's_nearest_in_the_slab_ang": ["Ta 2.58, Ta 2.58, Ta 2.75", "Ta 2.58, Ta 2.58, Ta 2.76", "Ta 2.58, Ta 2.58, Ta 2.76", "Ta 2.44, Ta 2.68, Ta 2.68", "Ta 2.44, Ta 2.68, Ta 2.68", "Ta 2.44, Ta 2.68, Ta 2.68"], "heights_over_the_clean_slab's_highest_atom_but_H_ang": [2.0, 2.0, 2.0, 1.95, 1.95, 1.95], "largest_move_of_a_slab_atom_but_H_ang": 0.05, "bader_charge_e": -2.22, "atoms'_Hirshfeld_moments_muB": [0.0, 0.0, 0.0, 0.0, 0.0, 0.0], "moment_of_the_cell_muB": 0.0, "work_function_eV": 4.1, "binding_within_the_cluster_lifted_off_and_frozen_eV": 10.77, "binding_of_that_frozen_cluster_to_the_slab_eV": 15.2, "distance_to_its_periodic_image_ang": 5.5, "atoms_from_its_middle_ang": ["Cu -0.74 -1.29 0.02", "Cu 1.49 0.00 0.02", "Cu -0.74 1.29 0.02", "Cu -3.14 0.00 -0.02", "Cu 1.57 2.72 -0.02", "Cu 1.57 -2.72 -0.02"], "nearest_slab_atoms_ang": ["Ta 0.85 -1.47 -1.99", "Ta -1.70 0.00 -1.99", "Ta 0.85 1.47 -1.99", "Ta 3.40 2.93 -1.96", "Ta 3.40 -2.93 -1.96", "Ta 0.84 4.41 -1.96", "Ta -4.24 1.48 -1.96", "Ta -4.24 -1.48 -1.96", "Ta 0.84 -4.41 -1.96", "Ta -1.71 -2.96 -1.94", "Ta -1.71 2.96 -1.94", "Ta 3.42 0.00 -1.94"]}, "heaped": {"shape": "three-dimensional", "raised_atoms": 1, "distances_between_neighbours_ang": [2.33, 2.4, 2.4, 2.6, 2.61, 2.64, 2.65, 2.65, 2.69, 2.7], "each_atom's_nearest_in_the_slab_ang": ["Ta 2.60, Ta 2.60, Ta 2.70", "Ta 2.55, Ta 2.63, Ta 2.75", "Ta 2.47, Ta 2.69, Ta 2.70", "Ta 2.55, Ta 2.63, Ta 2.75", "Ta 2.47, Ta 2.69, Ta 2.71", "Ta 4.19"], "heights_over_the_clean_slab's_highest_atom_but_H_ang": [1.99, 2.0, 1.98, 2.0, 1.98, 3.83], "largest_move_of_a_slab_atom_but_H_ang": 0.05, "bader_charge_e": -1.85, "atoms'_Hirshfeld_moments_muB": [0.0, 0.0, 0.0, 0.0, 0.0, 0.0], "moment_of_the_cell_muB": 0.0, "work_function_eV": 4.26, "binding_within_the_cluster_lifted_off_and_frozen_eV": 11.01, "binding_of_that_frozen_cluster_to_the_slab_eV": 13.61, "distance_to_its_periodic_image_ang": 5.5, "atoms_from_its_middle_ang": ["Cu -0.49 0.85 -0.31", "Cu 1.78 -0.43 -0.30", "Cu 1.84 2.21 -0.32", "Cu -0.51 -1.76 -0.30", "Cu -2.83 -0.48 -0.32", "Cu 0.22 -0.39 1.53"], "nearest_slab_atoms_ang": ["Ta -1.41 -0.51 -2.33", "Ta 1.14 0.97 -2.33", "Ta 1.16 -2.00 -2.32", "Ta 1.13 3.91 -2.28", "Ta -3.94 0.98 -2.28", "Ta -1.41 2.44 -2.28", "Ta 3.69 2.44 -2.27", "Ta -3.95 -1.98 -2.27", "Ta -1.41 -3.45 -2.27", "Ta 3.69 -0.50 -2.27"]}}, "lone_adatom": {"binding_against_the_free_atom_eV": {"PBEsol": 4.09, "r²SCAN+rVV10": 4.17, "RPBE": 3.3}, "in_PBEsol": {"each_atom's_nearest_in_the_slab_ang": ["Ta 2.58, Ta 2.58, Ta 2.58"], "heights_over_the_clean_slab's_highest_atom_but_H_ang": [1.92], "largest_move_of_a_slab_atom_but_H_ang": 0.03, "bader_charge_e": -0.38, "atoms'_Hirshfeld_moments_muB": [0.0], "moment_of_the_cell_muB": 0.0, "work_function_eV": 4.74}}, "free_atom's_unpaired_electrons": {"PBEsol": 1.0, "r²SCAN+rVV10": 1.0, "RPBE": 1.0}, "bulk_metal_cohesive_energy_eV": {"PBEsol": 4.08, "r²SCAN+rVV10": 4.14, "RPBE": 3.04}, "clean_slab_in_PBEsol": {"work_function_eV": 5.13}, "other_runs": "Those of the lone adatom, the clean slab and the other references are in this pair's record of two atoms, and each smaller cluster's in its own.", "notes_on_the_results": {"doubts": ["With 5 and 6 Cu a learned potential gave a lower structure that came too near its periodic image, such as an endless chain, so a larger cell may hold a lower and longer shape.", "The program questioned the state or energy of the flat cluster of 5 in r²SCAN+rVV10 (unconfirmed_state), the flat cluster in r²SCAN+rVV10 (unconfirmed_state), the heaped cluster in r²SCAN+rVV10 (unconfirmed_state) and the clean slab in r²SCAN+rVV10 (lower_energy_magnetic_state, unconfirmed_state).", "The clean slab is magnetic in r²SCAN+rVV10, which may be an artefact, and the energies there include whatever of that magnetism the metal quenches."]}, "run_times": ["relaxations with a learned potential, and not DFT, 5 runs (90 atoms): 1 to 21 s each on one shared H100.", "search for a cluster's structures on the learned potential PET-MAD-S v1.6.0 (90 atoms): 368 s on 8 vCPUs (AMD EPYC).", "search for a cluster's structures on the learned potential PET-OMat-S v1.0.0 (90 atoms): 243 s on 8 vCPUs (AMD EPYC).", "PBEsol points of a first look at a cluster, in the DFT code, 11 runs (90 atoms): 62 to 99 s each on 8 vCPUs (AMD EPYC).", "PBEsol points of a first look at a cluster (first steps chosen on PET-OMat-S v1.0.0, corrected to them), in the DFT code, 9 runs (90 atoms): 77 to 125 s each on 8 vCPUs (AMD EPYC, Intel Xeon).", "PBEsol points of a first look at a cluster (first steps chosen on PET-MAD-S v1.6.0, corrected to them), in the DFT code, 4 runs (90 atoms): 85 to 104 s each on 8 vCPUs (AMD EPYC).", "PBEsol points that relax a cluster, with the search for lower states (first steps chosen on PET-OMat-S v1.0.0, corrected to them), in the DFT code, 2 runs (90 atoms): 471 to 565 s each on 16 vCPUs (AMD EPYC).", "PBEsol points that relax a cluster, with the search for lower states (first steps chosen on PET-MAD-S v1.6.0, corrected to them), in the DFT code (90 atoms): 513 s on 16 vCPUs (AMD EPYC).", "r²SCAN+rVV10 points that relax a cluster, with the search for lower states (first steps chosen on PET-OMat-S v1.0.0, corrected to them), in the DFT code, 2 runs (90 atoms): 2,806 to 3,145 s each on 16 vCPUs (AMD EPYC).", "RPBE points that relax a cluster, with the search for lower states (first steps chosen on PET-OMat-S v1.0.0, corrected to them), in the DFT code, 2 runs (90 atoms): 582 to 732 s each on 16 vCPUs (AMD EPYC).", "PBEsol single points of a cluster lifted off its slab, with the search for lower states, in the DFT code, 2 runs (6 atoms): 13 to 21 s each on 8 vCPUs (AMD EPYC)."]}